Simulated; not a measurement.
{"title": "Diffusion of Pd through Ta₂C, as an interstitial", "series": ["Guests in Ta₂C, between the sites", "Pd in conducting carbides, between the sites"], "method": "Plane-wave PAW DFT in our DFT code, in a neutral periodic cell of the ideal crystal, of fixed size, at 0 K, with no zero-point energy or spin–orbit coupling. The learned potentials PET-MAD-S 1.6 and PET-OMat-S 1.0 proposed starting structures, and give none of the values. r²SCAN relaxed them with quicker settings: a 2×2×2 k-mesh, a smearing of 0.2 eV, coarser grids, larger cores for a host's late metals, and plane waves that fade out around 390 eV. r²SCAN's energies are single points at those structures, on a 6×6×6 mesh (interpolated from a coarser one) with that cutoff at 390 eV and a search for lower electronic and magnetic states, and are extrapolated from a smearing of 0.1 eV to none. PBEsol, RPBE and optB86b-vdW gave single points on the coarse mesh, with spin only where r²SCAN has moments and with those structures stretched to each one's own lattice, and take r²SCAN's correction for the mesh. Tantalum has 13 valence electrons.", "search": "As the barrier was high, each potential led a search of its own. In the one that is kept, the potential found 22 forms and tried 168 paths between them. Over both, r²SCAN made 37 relaxations, screened the saddles that could matter by single points, and made 37 climbing-image elastic bands, from bent starts. No saddle's vibrations were calculated. The search lets the guest push out a host atom that stays near, but adds no other defect to the ideal crystal. This is diffusion through the perfect lattice, while in a real film grain boundaries are often much faster.", "definitions": "The migration barrier is the highest saddle of the lowest path found on which the guest can travel without end, over the defect's lowest form. The highest saddle over the guest's own element is the solution energy plus the barrier. The guest comes from face-centred cubic Pd. The host's formation energy takes its carbon from diamond. A relaxation volume is by how much the defect would swell the crystal at a fixed shape (which the bulk modulus also assumes), and directions are on the conventional cell's three axes.", "known_errors": "Interstitials' barriers in compounds haven't been checked against measurements. In tests, a final mesh 1.6 times as dense moved 9 barriers by 0.01 eV on average (0.4% of their size, and 0.03 eV at most), and 21 vacancies' formation energies by 0.03 eV on average (1.4% of their size, and 0.13 eV at most). Cells of twice the size moved 14 barriers by 0.09 eV on average (3.0% of their size, and 0.39 eV at most), and 12 vacancies' formation energies by 0.07 eV on average (2.3% of their size, and 0.29 eV at most). VASP in our DFT code's place moved 7 barriers by 0.01 eV on average (0.3% of their size, and 0.02 eV at most), and 4 vacancies' formation energies by 0.01 eV on average (0.3% of their size, and 0.02 eV at most). The search can miss a lower path or form. Of 53 routes that a test searched again, twice as hard and with other potentials, 4 ended with a saddle or a resting form over 0.1 eV lower, and 2 with one that much higher, by up to 23% of the barrier. ", "host": {"name": "Ta₂C", "structure": "anti-CdI₂ type", "space_group": "P-3m1 (164)", "r²SCAN lattice constants, Å": [3.11, 3.11, 4.942], "r²SCAN bulk modulus, GPa": 270, "supercell": "108 sites, at least 11.85 Å from their images", "formation energy, eV per atom": {"r²SCAN": -0.73, "PBEsol": -0.67, "RPBE": -0.66, "optB86b-vdW": -0.66}, "r²SCAN mean Bader charges, e": {"Ta": 1.0, "C": -2.01}, "r²SCAN chemical potentials, in eV from the pure elements'": {"Ta-rich": {"Ta": 0.0, "C": -2.19}, "C-rich": {"Ta": -1.1, "C": 0.0}}}, "values": {"migration barrier, eV": {"r²SCAN": 3.38, "PBEsol": 3.71, "RPBE": 3.34, "optB86b-vdW": 3.57}, "solution energy, eV": {"r²SCAN": 5.88, "PBEsol": 5.39, "RPBE": 5.54, "optB86b-vdW": 5.44}, "highest saddle over the guest's own element, eV": {"r²SCAN": 9.26, "PBEsol": 9.1, "RPBE": 8.87, "optB86b-vdW": 9.01}, "directions": "That barrier is for travel within the (0 0 1) plane or any equivalent.", "migration barrier in all three dimensions (an upper bound), eV": {"r²SCAN": 3.96, "PBEsol": 3.79, "RPBE": 3.66, "optB86b-vdW": 3.71}, "agreement": "r²SCAN, PBEsol, RPBE and optB86b-vdW put the migration barrier from 3.34 to 3.71 eV, a spread of 11% of r²SCAN's value."}, "rates": {"about": "Each is log₁₀ of a rate in s⁻¹, as ν exp(−E/kT) with that functional's energy. ν is 4.4 THz, the frequency in a sine-shaped well of the limiting hop's r²SCAN height, length and mass. That leaves out the entropy and the number of equivalent hops, which can add two or more decades, and an error of 0.1 eV is 0.75 decades at 400 °C.", "one interstitial's passages over the highest saddle": {"100 °C": {"r²SCAN": -33.0, "PBEsol": -37.5, "RPBE": -32.4, "optB86b-vdW": -35.6}, "400 °C": {"r²SCAN": -12.7, "PBEsol": -15.2, "RPBE": -12.3, "optB86b-vdW": -14.1}, "800 °C": {"r²SCAN": -3.2, "PBEsol": -4.8, "RPBE": -3.0, "optB86b-vdW": -4.1}}}, "the lowest form, in r²SCAN": {"form": "The guest lies off the sites, 1.33 Å from the nearest. Empty or shared site: C (1.3 Å from the guest). An atom of C (3.7 Å from the guest) lies off the sites, 2.14 Å from an atom of Ta.", "guest's nearest atoms' distances, Å": {"Ta": [2.31, 2.31, 2.31, 2.96, 2.96, 2.96]}, "guest's Bader charge, e": -1.56, "guest's Bader volume, Å³": 18.8, "guest's moment, μB": 0.0, "relaxation volume, Å³": 19.8, "atoms around the guest (x y z from it, Å)": "Ta 2.00 -1.15 0.01; Ta -2.00 -1.16 0.01; Ta 0.00 2.31 0.01; Ta 0.00 -1.79 2.36; Ta -1.55 0.89 2.36; Ta 1.55 0.89 2.36; Ta -1.56 0.90 -2.49; Ta 0.00 -1.80 -2.49; Ta 1.56 0.90 -2.49; C 1.60 -2.76 -1.32; C -3.19 0.00 -1.32; C -1.60 -2.76 -1.32; C 3.19 0.00 -1.32; C -1.59 2.77 -1.32; C 1.60 2.77 -1.32"}, "the highest saddle, in r²SCAN": {"on a hop in which": "the guest moves 2.51 Å", "guest's nearest atoms' distances, Å": {"Ta": [2.16, 2.2, 2.49, 2.49]}, "guest's Bader charge, e": -1.24, "guest's Bader volume, Å³": 17.6, "guest's moment, μB": 0.0, "relaxation volume, Å³": 25.8, "atoms around the guest (x y z from it, Å)": "Ta -0.49 0.28 -2.08; Ta 1.50 -0.86 1.36; Ta -2.11 -0.70 1.13; Ta -0.45 2.17 1.13; C -0.37 -1.59 2.37; C 1.19 1.11 2.37; Ta 1.15 -2.45 -1.43; Ta 2.70 0.23 -1.43; C -1.95 1.13 2.34; C 1.22 1.16 -2.82; C -0.40 -1.64 -2.82; Ta 1.14 2.89 -1.42; Ta -1.93 -2.44 -1.42"}, "path": {"about": "Energies here are r²SCAN's with the quicker settings, over form A, which is the lowest with the final ones. These hops can be repeated without end, and each round advances the guest by 1.56 Å along [1 1 0] on average.", "forms": {"A": {"energy, eV": 0.0, "form": "The guest lies off the sites, 1.33 Å from the nearest. Empty or shared site: C (1.3 Å from the guest). An atom of C (3.7 Å from the guest) lies off the sites, 2.14 Å from an atom of Ta."}, "B": {"energy, eV": 0.7, "form": "The guest lies off the sites, 1.89 Å from the nearest."}}, "hops": [{"from": "B", "to": "B", "in which": "the guest moves 2.51 Å", "top, eV": 3.38}]}, "run_times": ["r²SCAN relaxation of the perfect supercell, in our DFT code (108 atoms): 64 s on 16 vCPUs (AMD EPYC).", "r²SCAN single points at the full cutoff, on the fine mesh with a search for lower electronic states, and on the coarse mesh, in our DFT code (108 atoms): 641 s on 16 vCPUs (AMD EPYC).", "single points in PBEsol, RPBE, optB86b-vdW, in our DFT code (108 atoms): 114 s on 8 vCPUs (AMD EPYC).", "relaxations of a reference crystal or molecule in each functional, in our DFT code, 8 runs (1 to 8 atoms): 4 to 23 s each on 8 vCPUs (AMD EPYC, Intel Xeon).", "a search for forms and paths with the learned potential PET-OMat-S 1.0, which only proposes structures, 2 runs (109 atoms): 572 to 1,115 s each on 8 vCPUs (AMD EPYC, Intel Xeon).", "a stretch of the search for the lowest path, which is many r²SCAN relaxations and elastic bands, in our DFT code, 2 runs (109 atoms): 299 to 441 s each on one H100.", "a search for forms and paths with the learned potential PET-MAD-S 1.6, which only proposes structures (109 atoms): 2,299 s on 8 vCPUs (Intel Xeon).", "r²SCAN single points at the full cutoff, on the fine mesh with a search for lower electronic states, and on the coarse mesh, in our DFT code, 4 runs (109 atoms): 28 to 36 s each on one H100.", "single points in PBEsol, RPBE, optB86b-vdW, in our DFT code (109 atoms): 23 s on one H100."]}